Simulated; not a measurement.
{"formula": "Ta3RhBe8", "space_group": "P3m1", "property": "orbital make-up of the electronic states", "method": {"name": "r²SCAN, with Löwdin's projections of the states", "program": "our DFT code", "known_error": "In our tests on 61 crystals, our DFT code and VASP agreed within 0.05 eV on a centre and 1 point on a share nine times in ten, but another choice of orbitals often changes a share by 10 to 60% of itself, and typically moves a centre by 0.1 eV, or by 0.3 for an early metal's d and 0.7 for a metal's p."}, "notes": ["Our DFT code projects the states on free atoms' orbitals, made orthogonal by Löwdin's method, and our own script averages over energy, so counts and shares are approximate.", "A shell's centre is the mean energy of the middle 80% of its filled states, over all its element's atoms, and its marks are the means around their 10% and 90% points. Its count includes its share of the bonds, so a formally empty shell has one too.", "Energies are from the Fermi level, and states are counted down to −12 eV, or −17 for Ta 5d. A shell may have gaps between its marks, so its centre is a mean and needn't be a level. Weight in a distant band can pull a mark far out, and the centre too.", "Densities of states are of both spins, and are converged to about 5%, except beside narrow peaks and in dips. Those at the Fermi level are averaged over about 0.1 eV, so beside a steep edge they take in its tail.", "These states are calculated without spin–orbit coupling, which would split Ta 5d."], "caution": "Some of these results are doubtful; see the notes after them.", "values": {"filled_shells": {"Ta 5d": {"electrons_per_atom": 3.9, "centre_eV": -2.29, "lower_mark_eV": -5.3, "upper_mark_eV": -0.5}, "Rh 4d": {"electrons_per_atom": 8.0, "centre_eV": -3.67, "lower_mark_eV": -5.3, "upper_mark_eV": -1.9}}, "states_at_the_fermi_level_per_eV_per_atom": 0.34, "mean_states_per_eV_per_atom_in_ranges_from_the_fermi_level": {"−1.5 to 0 eV": 0.45, "−0.3 to 0 eV": 0.43, "0 to 0.3 eV": 0.29, "0 to 1.5 eV": 0.33}, "shares_at_the_fermi_level_percent": {"Ta 5d": 53, "Rh 4d": 7, "the rest": 40}, "states_at_the_fermi_level_per_eV_per_atom_of_its_element": {"Ta 5d": 0.73, "Rh 4d": 0.3}}, "structure": {"cell": {"a": 4.516, "c": 7.402}, "sites": [["Ta", "1a", 0, 0, 0], ["Ta", "1a", 0, 0, 0.3743], ["Ta", "1b", "1/3", "2/3", 0.5135], ["Rh", "1b", "1/3", "2/3", 0.8752], ["Be", "1c", "2/3", "1/3", 0.4495], ["Be", "1c", "2/3", "1/3", 0.9416], ["Be", "3d", 0.498, 0.502, 0.1919], ["Be", "3d", 0.8364, 0.1636, 0.6923]], "relaxed_in": "r²SCAN", "starting_structure": "a guess, made by putting other elements into another crystal's structure, and relaxing or resizing it with learned potentials"}, "ground_state": {"method": "r²SCAN", "program": "our DFT code", "energy_above_hull_meV_per_atom": 0, "magnetic_order": "none"}, "notes_on_the_results": {"notes": ["Within 1.5 eV of the Fermi level the density of states, per eV and atom and averaged over about 0.1 eV, is highest (0.68) at −1.05 eV. Within 1.5 eV of the Fermi level it is lowest (0.18) at −0.40 eV.", "The rest of the states lies in shells that aren't named, such as most elements' outer s, or in no orbital, as between the atoms. At the Fermi level it is so large that the named shells are a poor description. Most metals' empty p shells aren't projected on, so their neighbours' counts and shares take in part of that weight."]}, "run_times": {"this_property": ["Our DFT code, r²SCAN single point with density of states (12 atoms, 405 k-points, 2,601-point k-mesh for the density of states): 29 s on 16 vCPUs (Intel Xeon)."]}}